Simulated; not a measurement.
{"formula": "AgPdO3", "space_group": "Cmmm", "property": "magnetocrystalline anisotropy and orbital moments", "method": {"name": "r²SCAN with spin–orbit coupling, by second variation with a local stand-in for r²SCAN's exchange–correlation kernel in the spins' response", "program": "dft", "known_error": "On 20 ferromagnetic metals in our tests, given their measured structures and orders, it had the measured easy direction for 15 and the anisotropy constant within a factor of two for 10, but another order can reverse its sign."}, "notes": ["These values belong to the calculated collinear order, which may well not be the real one, and another order would have others.", "The finest k-mesh has 2,880 points, with 75 empty bands and a smearing of 0.1 eV.", "An element's sites are numbered as they come in the structure.", "The remaining notes are on the crystal's structure and ground state.", "Without a U, r²SCAN can turn an insulating oxide or halide with moments into a metal.", "r²SCAN can give a metal moments that are too large, or that the real one lacks, and can choose the wrong order."], "caution": "The crystal's structure or ground state is in some doubt; see the notes after the results.", "values": {"anisotropy_constant_MJ_per_m3": null}, "structure": {"cell": {"a": 7.269, "b": 10.447, "c": 3.099}, "sites": [["Ag", "2a", 0, 0, 0], ["Ag", "2b", 0.5, 0, 0], ["Pd", "4f", 0.25, 0.25, 0.5], ["O", "4j", 0, 0.165, 0.5], ["O", "8p", 0.2051, 0.3682, 0]], "relaxed_in": "r²SCAN", "starting_structure": "a guess, made by putting other elements into another crystal's structure, and relaxing or resizing it with learned potentials"}, "ground_state": {"method": "r²SCAN", "program": "dft", "energy_above_hull_meV_per_atom": 12, "magnetic_order": "ferromagnetic", "kind_of_order_is_decided_in_this_method": false}, "notes_on_the_results": {"notes": ["None of the figures below is given as a value, since it is an oxide or a halide that comes out as a metal, which is often false and then spoils the anisotropy.", "Spin–orbit coupling is added to the collinear state by second variation. In r²SCAN the spin moments within atomic spheres are Ag1 0.17, O1 0.13 μB.", "The easiest direction comes out as c. Spins along b cost 0.0126 meV per magnetic atom more, and along a, the hardest, 0.0823. The barrier between the first two is K = 0.0172 MJ/m³, to within about 0.0083 from the k-points and their smearing.", "Orbital moments within atomic spheres, in second variation, with the spins along c and then along b, and positive where parallel to the atom's spin: Ag1 0.021 and 0.017; O1 0.001 and 0.003 μB.", "The remaining notes are on the crystal's structure and ground state.", "The magnetic order is undecided, since the lowest states are too close to rank with confidence."]}, "run_times": {"this_property": ["r²SCAN single point with force-theorem magnetic anisotropy, 2 runs (10 atoms, 360 k-points, spin-polarised): 34 s and 75 s (2,880-point k-mesh for the non-self-consistent bands) on 16 vCPUs (AMD EPYC).", "pymatgen, Ewald sums of magnetic dipoles: 1 s on 4 vCPUs (AMD EPYC).", "Together these used 29 vCPU-minutes."]}}